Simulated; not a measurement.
{"material": "amorphous Si₅₆Al₄₄ oxide", "family": "silicate, aluminate and oxynitride glasses", "design": {"Al": 44, "Mg": 0, "Sr": 0, "La": 0, "Y": 0, "Sc": 0, "Ta": 0, "Ti": 0, "nitrogen": 0}, "nominal_atomic_percent": {"Si": 20.14, "Al": 15.83, "O": 64.03}, "method": "One small cell of this glass, which a learned potential quenched from the melt. r²SCAN in the DFT code relaxed the atoms without spin, in a cell whose volume the potential had set, and HSE06 was run on the result. A gap lies between a cell's highest filled and lowest empty levels at Γ, so tail and defect states count. The formation energy is from the elements' crystals and O₂ and N₂ molecules, with no correction. The quench is many orders of magnitude faster than any real melt's, and the glass has no hydrogen or pores, so a deposited film may be denser or lighter. This composition may crystallise or unmix when it is really melted.", "check_against_measurements": "None of these values has been checked against measurements.", "atoms_in_the_cell": {"Al": 12, "O": 50, "Si": 16}, "shows_crystalline_order": false, "formation_energy_ev_per_atom": -2.97, "r2scan_gap_ev": 4.658, "hse06_gap_ev": 5.814, "relaxation": {"converged": true, "steps": 6, "energy_change_ev": -0.098, "largest_force_left_ev_per_angstrom": 0.046}, "structure_from_the_learned_potential": {"cubic_cell_side_angstrom": 10.253, "positions_angstrom": {"Al": [[3.88, 4.91, 10.18], [5.434, 1.574, 3.544], [7.027, 9.817, 2.979], [5.353, 6.551, 7.433], [0.568, 4.954, 8.034], [8.633, 6.439, 7.407], [10.064, 9.588, 6.104], [8.222, 7.699, 0.926], [1.643, 0.283, 7.85], [0.885, 2.142, 5.168], [4.434, 6.445, 4.765], [9.153, 0.089, 0.644]], "O": [[5.199, 3.059, 2.775], [7.202, 8.514, 4.041], [1.522, 7.51, 2.575], [2.96, 3.497, 9.851], [0.444, 9.111, 7.868], [7.062, 5.954, 7.943], [4.797, 10.084, 10.029], [1.532, 8.001, 10.143], [9.368, 2.48, 5.154], [0.132, 3.7, 9.291], [7.078, 6.715, 0.11], [7.887, 9.395, 1.534], [7.61, 4.076, 9.509], [8.4, 7.961, 6.555], [0.646, 8.756, 4.837], [4.133, 5.437, 6.224], [5.15, 8.164, 8.095], [0.309, 0.163, 1.61], [3.138, 7.572, 4.637], [8.747, 1.649, 10.178], [9.27, 8.674, 9.995], [8.293, 6.206, 4.906], [10.079, 6.589, 8.57], [9.666, 5.083, 6.645], [3.702, 8.421, 1.443], [7.234, 4.73, 2.77], [2.96, 0.673, 1.658], [5.367, 0.107, 2.409], [5.42, 0.606, 7.614], [3.112, 9.744, 7.976], [5.914, 7.037, 5.704], [8.547, 0.131, 5.844], [9.018, 6.546, 1.935], [9.184, 3.932, 1.284], [4.316, 2.992, 7.01], [2.021, 3.432, 5.691], [5.482, 4.73, 0.804], [0.948, 0.779, 6.333], [6.846, 2.249, 6.148], [0.887, 6.278, 4.918], [1.204, 2.546, 1.215], [1.405, 1.565, 3.636], [5.002, 5.465, 8.89], [4.857, 5.632, 3.313], [2.242, 4.844, 7.792], [7.236, 1.157, 3.803], [4.718, 1.239, 5.062], [1.393, 1.438, 9.073], [2.873, 6.008, 0.761], [9.712, 4.587, 3.664]], "Si": [[7.428, 7.549, 5.266], [6.572, 5.392, 9.586], [1.446, 1.186, 2.101], [1.581, 7.607, 4.22], [9.763, 5.476, 4.988], [1.56, 2.761, 9.929], [5.289, 1.766, 6.486], [4.64, 9.651, 8.418], [2.398, 7.458, 1.205], [8.875, 3.254, 10.132], [4.18, 9.95, 1.267], [5.674, 4.554, 2.461], [8.074, 1.549, 5.277], [0.291, 8.093, 9.148], [8.775, 5.017, 2.387], [3.159, 4.115, 6.633]]}}, "structure_relaxed_by_dft": {"cubic_cell_side_angstrom": 10.253, "positions_angstrom": {"Al": [[3.876, 4.91, 10.204], [5.392, 1.578, 3.559], [7.003, 9.829, 2.987], [5.364, 6.536, 7.44], [0.556, 4.962, 8.028], [8.607, 6.453, 7.445], [10.085, 9.61, 6.085], [8.223, 7.702, 0.944], [1.678, 0.294, 7.821], [0.911, 2.133, 5.126], [4.428, 6.439, 4.76], [9.151, 0.099, 0.654]], "O": [[5.183, 3.063, 2.789], [7.167, 8.526, 4.05], [1.51, 7.511, 2.582], [2.974, 3.49, 9.862], [0.463, 9.111, 7.869], [7.055, 5.933, 7.971], [4.821, 10.054, 10.025], [1.529, 8.009, 10.155], [9.385, 2.454, 5.139], [0.128, 3.7, 9.281], [7.089, 6.708, 0.126], [7.881, 9.402, 1.547], [7.609, 4.073, 9.541], [8.359, 7.937, 6.564], [0.645, 8.778, 4.811], [4.12, 5.42, 6.216], [5.172, 8.149, 8.095], [0.322, 0.12, 1.592], [3.142, 7.578, 4.632], [8.754, 1.67, 10.213], [9.261, 8.686, 9.991], [8.302, 6.246, 4.814], [10.06, 6.6, 8.585], [9.633, 5.123, 6.643], [3.691, 8.42, 1.448], [7.254, 4.712, 2.753], [2.953, 0.681, 1.59], [5.342, 0.103, 2.42], [5.436, 0.582, 7.6], [3.124, 9.722, 7.984], [5.914, 7.02, 5.708], [8.549, 0.116, 5.836], [9.031, 6.571, 1.967], [9.223, 3.979, 1.283], [4.296, 2.97, 7.032], [2.039, 3.416, 5.654], [5.486, 4.738, 0.812], [0.962, 0.78, 6.313], [6.847, 2.242, 6.151], [0.893, 6.295, 4.944], [1.172, 2.528, 1.192], [1.424, 1.512, 3.608], [4.994, 5.474, 8.911], [4.875, 5.648, 3.308], [2.22, 4.817, 7.77], [7.213, 1.156, 3.817], [4.687, 1.253, 5.081], [1.425, 1.455, 9.038], [2.862, 6.007, 0.78], [9.745, 4.595, 3.67]], "Si": [[7.419, 7.548, 5.258], [6.558, 5.385, 9.617], [1.449, 1.174, 2.068], [1.585, 7.615, 4.225], [9.754, 5.517, 4.979], [1.574, 2.76, 9.918], [5.288, 1.758, 6.492], [4.655, 9.64, 8.412], [2.395, 7.458, 1.225], [8.887, 3.273, 10.156], [4.175, 9.946, 1.248], [5.683, 4.55, 2.466], [8.07, 1.544, 5.291], [0.295, 8.112, 9.156], [8.796, 5.036, 2.414], [3.152, 4.095, 6.618]]}}, "run_times": ["a learned potential's quench at 7 K/ps in LAMMPS, 4 melts to a run, 4 runs (403 atoms): 2,840 to 6,034 s each on 4 vCPUs (AMD EPYC).", "a learned potential's quench of 6 small cells in LAMMPS (78 atoms): 339 s on 4 vCPUs (AMD EPYC).", "r²SCAN relaxation, 6 runs (78 to 83 atoms): 28 to 76 s each on 16 vCPUs (Intel Xeon).", "r²SCAN single point, 6 runs (78 to 83 atoms): 7 to 27 s each on 16 vCPUs (Intel Xeon).", "HSE06 single point, 6 runs (78 to 83 atoms): 21 to 41 s each on 16 vCPUs (Intel Xeon)."]}